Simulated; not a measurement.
{"material": "amorphous Y₄₀Al₃₅Si₂₅ oxide", "family": "silicate, aluminate and oxynitride glasses", "design": {"Al": 35, "Mg": 0, "Sr": 0, "La": 0, "Y": 40, "Sc": 0, "Ta": 0, "Ti": 0, "nitrogen": 0}, "nominal_atomic_percent": {"Y": 15.24, "Al": 13.33, "Si": 9.52, "O": 61.91}, "method": "One small cell of this glass, which a learned potential quenched from the melt. r²SCAN in the DFT code relaxed the atoms without spin, in a cell whose volume the potential had set, and HSE06 was run on the result. A gap lies between a cell's highest filled and lowest empty levels at Γ, so tail and defect states count. The formation energy is from the elements' crystals and O₂ and N₂ molecules, with no correction. The quench is many orders of magnitude faster than any real melt's, and the glass has no hydrogen or pores, so a deposited film may be denser or lighter. This composition may crystallise or unmix when it is really melted.", "check_against_measurements": "None of these values has been checked against measurements.", "atoms_in_the_cell": {"Al": 11, "O": 50, "Si": 7, "Y": 13}, "shows_crystalline_order": false, "formation_energy_ev_per_atom": -3.393, "r2scan_gap_ev": 4.598, "hse06_gap_ev": 5.639, "relaxation": {"converged": true, "steps": 6, "energy_change_ev": -0.092, "largest_force_left_ev_per_angstrom": 0.031}, "structure_from_the_learned_potential": {"cubic_cell_side_angstrom": 10.203, "positions_angstrom": {"Al": [[2.032, 0.882, 10.029], [8.678, 8.805, 6.144], [3.387, 0.432, 5.251], [7.162, 3.675, 6.127], [7.056, 4.414, 2.729], [2.031, 3.188, 6.855], [1.898, 8.455, 6.15], [6.616, 0.911, 5.388], [6.583, 1.263, 2.23], [2.92, 5.749, 5.377], [3.771, 9.129, 8.174]], "O": [[6.967, 6.306, 8.571], [4.261, 7.748, 9.337], [3.241, 0.552, 8.832], [7.519, 1.973, 6.516], [8.338, 4.627, 7.006], [5.514, 3.72, 6.72], [3.173, 4.647, 4.051], [5.161, 0.704, 1.386], [1.715, 4.907, 6.395], [0.146, 8.025, 6.342], [4.334, 6.172, 6.364], [8.05, 7.189, 5.552], [1.747, 7.745, 0.479], [2.661, 2.154, 5.562], [8.14, 1.63, 9.76], [5.54, 9.731, 8.231], [7.075, 9.473, 5.465], [9.784, 6.038, 8.554], [8.888, 8.642, 0.452], [0.574, 2.785, 7.774], [6.911, 4.139, 4.451], [0.646, 4.759, 1.476], [3.832, 7.126, 1.713], [7.202, 2.93, 1.599], [10.194, 9.483, 3.087], [5.831, 7.418, 3.554], [0.04, 4.676, 3.983], [8.328, 5.522, 2.301], [7.784, 0.059, 2.182], [3.564, 2.2, 2.813], [2.206, 7.253, 4.834], [6.422, 7.507, 1.125], [9.447, 0.244, 5.586], [8.544, 9.194, 7.905], [3.773, 9.938, 3.589], [1.659, 9.941, 5.012], [5.942, 3.26, 9.407], [2.108, 8.379, 7.925], [1.461, 2.386, 0.586], [3.029, 5.532, 9.822], [0.321, 1.708, 3.489], [5.582, 5.154, 2.167], [2.531, 0.07, 1.384], [0.066, 7.038, 2.836], [8.362, 4.238, 9.682], [4.929, 1.173, 5.871], [0.472, 0.236, 9.477], [6.303, 1.691, 3.858], [3.222, 3.386, 8.171], [3.695, 9.143, 6.269]], "Si": [[5.402, 6.761, 2.142], [3.795, 0.686, 2.255], [8.298, 5.374, 8.487], [9.932, 5.491, 2.595], [0.258, 0.329, 4.327], [7.363, 3.014, 10.125], [3.171, 7.061, 0.156]], "Y": [[9.906, 5.917, 5.821], [4.675, 3.192, 4.577], [9.273, 1.213, 7.794], [8.197, 8.083, 2.493], [5.799, 7.711, 5.627], [6.886, 8.491, 9.418], [4.711, 5.101, 8.286], [0.201, 8.209, 9.01], [1.234, 4.183, 9.565], [1.95, 8.28, 2.777], [4.941, 1.765, 8.054], [1.667, 3.324, 2.931], [9.61, 0.578, 1.204]]}}, "structure_relaxed_by_dft": {"cubic_cell_side_angstrom": 10.203, "positions_angstrom": {"Al": [[2.047, 0.883, 9.994], [8.674, 8.795, 6.153], [3.391, 0.418, 5.26], [7.129, 3.669, 6.127], [7.057, 4.428, 2.739], [2.032, 3.182, 6.857], [1.91, 8.451, 6.158], [6.618, 0.897, 5.361], [6.581, 1.27, 2.227], [2.908, 5.752, 5.399], [3.793, 9.115, 8.162]], "O": [[6.931, 6.287, 8.569], [4.275, 7.738, 9.34], [3.253, 0.543, 8.799], [7.486, 1.966, 6.512], [8.3, 4.601, 7.029], [5.477, 3.711, 6.707], [3.16, 4.645, 4.078], [5.158, 0.705, 1.394], [1.714, 4.906, 6.429], [0.151, 8.027, 6.373], [4.32, 6.19, 6.392], [8.037, 7.171, 5.632], [1.758, 7.755, 0.472], [2.67, 2.159, 5.57], [8.187, 1.66, 9.781], [5.552, 9.7, 8.193], [7.096, 9.465, 5.418], [9.741, 6.061, 8.509], [8.918, 8.657, 0.466], [0.581, 2.776, 7.787], [6.888, 4.169, 4.458], [0.619, 4.746, 1.48], [3.842, 7.11, 1.701], [7.214, 2.941, 1.606], [10.202, 9.481, 3.114], [5.814, 7.389, 3.552], [0.05, 4.724, 3.999], [8.327, 5.544, 2.329], [7.802, 0.09, 2.186], [3.556, 2.207, 2.806], [2.188, 7.248, 4.832], [6.444, 7.507, 1.129], [9.451, 0.248, 5.6], [8.531, 9.198, 7.913], [3.76, 9.943, 3.582], [1.659, 9.952, 5.047], [5.975, 3.233, 9.396], [2.139, 8.364, 7.932], [1.453, 2.376, 0.561], [3.011, 5.539, 9.811], [0.34, 1.708, 3.5], [5.591, 5.147, 2.133], [2.532, 0.088, 1.367], [0.068, 7.055, 2.771], [8.367, 4.269, 9.714], [4.932, 1.17, 5.851], [0.488, 0.229, 9.441], [6.304, 1.71, 3.847], [3.207, 3.379, 8.195], [3.711, 9.12, 6.258]], "Si": [[5.411, 6.753, 2.128], [3.786, 0.695, 2.257], [8.272, 5.369, 8.49], [9.931, 5.498, 2.603], [0.269, 0.338, 4.345], [7.381, 3.03, 10.135], [3.176, 7.061, 0.148]], "Y": [[9.889, 5.916, 5.887], [4.658, 3.176, 4.58], [9.266, 1.207, 7.792], [8.213, 8.097, 2.471], [5.793, 7.711, 5.618], [6.873, 8.478, 9.4], [4.7, 5.107, 8.286], [0.213, 8.218, 8.964], [1.237, 4.159, 9.556], [1.941, 8.277, 2.768], [4.952, 1.753, 8.032], [1.673, 3.336, 2.946], [9.632, 0.572, 1.196]]}}, "run_times": ["a learned potential's quench at 7 K/ps in LAMMPS, 4 melts to a run, 4 runs (399 atoms): 4,811 to 4,878 s each on 4 vCPUs (AMD EPYC).", "a learned potential's quench of 6 small cells in LAMMPS (79 atoms): 283 s on 4 vCPUs (AMD EPYC).", "r²SCAN relaxation, 6 runs (79 to 81 atoms): 22 to 69 s each on 16 vCPUs (AMD EPYC, Intel Xeon).", "r²SCAN single point, 6 runs (79 to 81 atoms): 6 to 12 s each on 16 vCPUs (AMD EPYC).", "HSE06 single point, 6 runs (79 to 81 atoms): 18 to 23 s each on 16 vCPUs (AMD EPYC)."]}